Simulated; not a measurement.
{"series": "Adsorption of oxidants on GaN(0001), with H on three in four of the top Ga atoms", "what_changes": "the oxidant", "about": "These values are gathered from the members' own records, and the series may have further members that aren't given here. A pair of members is compared in the methods that have both. The methods disagree on it if two put it in opposite orders, each by more than any stated margin, and it's otherwise too close to tell if one is within that margin. Signs are counted likewise. A percentage is null where the mean size is within the margin. Agreement between methods doesn't show that they're right.", "quantities": [{"quantity": "adsorption energy, in eV", "methods_and_checks": ["Plane-wave PAW DFT, with one adsorbate in a periodic slab's cell. A learned potential proposed the poses, r²SCAN+rVV10 relaxed the best, and the other functionals took its lowest structure, which they relaxed again on metals and left as it was elsewhere, so another form may be lower in them. Each value is for the lowest structure found in which the adsorbate stays whole, counted from the clean slab and the free adsorbate, and is negative for binding. A member that reacted in every start, or in effect in its lowest structure, is missing. Reactions weren't searched for and no barrier was calculated, so a member with no remark on a lower product may be only metastable too. Members can also differ in their cell, as each one's coverage shows, and unlike surfaces in their slab's thickness and in how fully they're ended."], "members": [{"member": "H2O", "note": "1.0 per nm²; O bonded to the surface's Ga at 2.04 Å; its class is unchecked against measurements", "r²SCAN+rVV10": -1.41, "rev-vdW-DF2": -1.18, "RPBE-D3": -1.09, "HSE06-D3": -1.34, "ωB97M-V": -1.4}, {"member": "O2", "note": "1.0 per nm²; O partly bonded to the surface's Ga at 2.31 Å; the search also met a lower product of a reaction, at -2.35 eV in r²SCAN+rVV10; its class is unchecked against measurements", "r²SCAN+rVV10": -0.37, "rev-vdW-DF2": -0.29, "RPBE-D3": -0.19, "HSE06-D3": -0.23, "ωB97M-V": -0.3}, {"member": "O3", "note": "1.0 per nm²; O bonded to the surface's Ga at 1.97 Å; the search also met a lower product of a reaction, at -7.25 eV in r²SCAN+rVV10; its class is unchecked against measurements; its own record has a doubt", "r²SCAN+rVV10": -1.58, "rev-vdW-DF2": -1.36, "RPBE-D3": -1.11, "HSE06-D3": -0.78}], "agreement": {"margin": 0.05, "all methods": {"on_each_member's_sign": {"agree": 3, "disagree": 0}, "on_each_pair's_order": {"agree": 2, "disagree": 1}}, "rev-vdW-DF2 against r²SCAN+rVV10": {"on_each_member's_sign": {"agree": 3, "disagree": 0}, "on_each_pair's_order": {"agree": 3, "disagree": 0}, "mean_difference": 0.177, "mean_absolute_difference_as_percent_of_the_mean_size": 15.8, "mean_absolute_difference_in_changes_between_members_as_percent_of_their_mean_size": 12.4}, "RPBE-D3 against r²SCAN+rVV10": {"on_each_member's_sign": {"agree": 3, "disagree": 0}, "on_each_pair's_order": {"agree": 2, "disagree": 0, "too_close_to_tell": 1}, "mean_difference": 0.323, "mean_absolute_difference_as_percent_of_the_mean_size": 28.9, "mean_absolute_difference_in_changes_between_members_as_percent_of_their_mean_size": 24.0}, "HSE06-D3 against r²SCAN+rVV10": {"on_each_member's_sign": {"agree": 3, "disagree": 0}, "on_each_pair's_order": {"agree": 2, "disagree": 1}, "mean_difference": 0.337, "mean_absolute_difference_as_percent_of_the_mean_size": 30.1, "mean_absolute_difference_in_changes_between_members_as_percent_of_their_mean_size": 60.3}, "ωB97M-V against r²SCAN+rVV10": {"on_each_member's_sign": {"agree": 2, "disagree": 0}, "on_each_pair's_order": {"agree": 1, "disagree": 0}, "mean_difference": 0.04, "mean_absolute_difference_as_percent_of_the_mean_size": 4.5, "mean_absolute_difference_in_changes_between_members_as_percent_of_their_mean_size": 5.8}}}]}